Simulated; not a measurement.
{"reaction": "MoI4 + SiHCl3 → Mo(SiCl3)I3 + HI", "what": "Silylation in the gas: the SiCl3 of SiHCl3 takes the place of I on Mo, and that leaves with its H.", "about": "One reaction of two uncharged molecules in the gas. The first is a precursor for atomic layer or chemical vapour deposition, a fragment of one or the product of its earlier exchanges, and the other a co-reactant, etchant, by-product or radical that it may meet. Such reactions run where doses overlap, and are only analogues of those on a surface. The reaction was listed by rule, so the same pair may react faster in another way, and its molecules may never have been made. Each is taken as a monomer, though some, such as BH3 and many of Al's, dimerise. Formulas show which atoms are joined, and no multiple bonds.", "method": {"program": "PySCF 2.15.1, in Gaussian basis sets with density fitting. Elements beyond Kr have scalar-relativistic core potentials, and lighter ones no relativity.", "search": "The learned potential OrbMol-v2 searched each molecule's shapes, conformers and spins. It sought the path from random guesses with the bonds half made, and by drawing the free molecules together, and followed each saddle down on both sides. Isomers of one complex are taken to interconvert freely.", "structures": "The lowest few forms of each molecule and the lowest path's saddles were relaxed in ωB97X-D3(BJ), in def2-TZVP with def2-SVP on C and H. So were that path's intermediates, and the reactants' complex and the deepest one where the potential binds them by over 34 kJ/mol, in one whole spin. That functional also gave the harmonic vibrations (by finite differences), the dipoles, the Mayer bond orders and the Hirshfeld charges, whose free atoms are spherical, spin-restricted Hartree–Fock ones. A structure that is marked as repeated is ωB97X-V's instead, as are its vibrations.", "energies": "Single points on those structures in def2-TZVPD, with no counterpoise correction. ωB97M-V is the main method, and each molecule has the spin that is lowest in it. Open shells are unrestricted, and so is a singlet saddle, pair's complex or molecule with a partly filled d shell, where ωB97X-D3(BJ) finds that lower. Those states were tested for stability only in that functional, from which the others start. The d⁰ molecules of Cr, Ru and Os were tested too, unless a doubt says otherwise, but are taken as open shells only where all four functionals prefer that by 8 kJ/mol or more, since exact exchange favours it. Other singlet molecules are restricted and untested. r²SCAN has no exact exchange, and usually puts barriers too low. Spin–orbit coupling is left out, but for the levels of free O, OH and halogen atoms, which are from separate first-order PBE0 runs in our DFT code.", "thermal_terms": "Ideal gases at 1 bar, of rigid rotors with unscaled harmonic vibrations, each in one conformer. The entropy of modes under about 100 cm⁻¹ is damped by Grimme's formula. All the methods share these terms.", "rates": "Transition-state theory from the free reactants over each saddle, with Eckart's tunnelling. That is in series with their meeting, as hard spheres 5 Å across, and with the products' parting, by detailed balance with such a meeting (or for a single product, with its falling apart at kT/h). They're forward rates, in the limit of high pressure, with any complex in a steady state. An error of 10 kJ/mol changes one eightfold at 300 °C. The shared entropies' error can be tenfold too, and isn't in the spread."}, "known_errors": ["Against measurements on small molecules, ωB97M-V missed three of our five marks. Its reaction enthalpies are off by 7 kJ/mol on average (8%) in 27 cases with no transition metal, which passed, and by 20 (24%) in 14 with one, which missed. Its 16 rates of abstraction are off threefold on average, which passed. Its 12 other rates are off twentyfold, and their changes between like cases by 106%, which missed. The worst are its only two of transition metals: Ti(NMe2)4 with NH3 is ten million times too slow, for no known reason, and Fe(CO)4 with H2, which changes spin, 20,000 times too fast. Its 20 activation energies are off by 7 kJ/mol (42%), which missed. In that order CCSD(T), which lacks that Ti case, is off by 6%, 16%, elevenfold, eightfold and 21%. Four more cases have no calculated rate. Nearly all the rates are of silanes and germanes, and none is of Mo, W, Ru, Rh or Ir, nor of an exchange between centres, a silylation, an addition to an oxo or a transfer of O.", "In 47 random cases with a rate, most of them small, a separate search from other random starts gave one over ten times higher in 1 (2%), by 300,000 times, and over ten times lower in 2.", "DFT refines only the potential's lowest saddle for a stage, unless that fails. "], "molecules": {"MoI4": {"spin": "triplet", "other_spins_over_it_kJ_mol": {"singlet, as one determinant that mixes spins (⟨S²⟩ is 1.01 in ωB97M-V), so the pure spin's gap can be twice this": {"ωB97M-V": 33.4, "PW6B95-D3(BJ)": 30.6, "PBE0-D3(BJ)": 33.5, "r²SCAN-D4": 39.8}}, "reacting_bonds": ["Mo–I 2.53 Å, order 1.28"], "charges_e": ["Mo +0.34"], "dipole_D": 0.0, "symmetry_number": 12}, "SiHCl3": {"spin": "singlet", "reacting_bonds": ["H–Si 1.47 Å, order 0.94"], "dipole_D": 0.83, "symmetry_number": 3}, "Mo(SiCl3)I3": {"spin": "triplet", "other_spins_over_it_kJ_mol": {"singlet, as one determinant that mixes spins (⟨S²⟩ is 1.01 in ωB97M-V), so the pure spin's gap can be twice this": {"ωB97M-V": 36.8, "PW6B95-D3(BJ)": 30.5, "PBE0-D3(BJ)": 32.9, "r²SCAN-D4": 34.7}}, "reacting_bonds": ["Mo–Si 2.43 Å, order 1.00"], "charges_e": ["Mo +0.30"], "dipole_D": 2.7, "symmetry_number": 3}, "HI": {"spin": "singlet", "reacting_bonds": ["H–I 1.61 Å, order 0.99"], "dipole_D": 0.51, "symmetry_number": 1}}, "reaction_enthalpy_at_298_K_kJ_mol": {"ωB97M-V": 79.1, "PW6B95-D3(BJ)": 86.2, "PBE0-D3(BJ)": 81.8, "r²SCAN-D4": 96.0, "range": "16.9 kJ/mol, 20% of their mean size", "signs": "agree"}, "of_which_zero_point_kJ_mol": -8.2, "reaction_entropy_at_298_K_J_mol_K": -16.0, "ωB97M-V_reaction_free_energy_at_1_bar_kJ_mol": {"100 °C": 85.7, "200 °C": 88.0, "300 °C": 90.3, "400 °C": 92.6}, "paths": [{"whole_spin": "triplet", "tries": 216, "path": "The lowest found. A lower one may exist.", "stages": [{"repeated": "So it was repeated in ωB97X-V, which gave any structure and vibrations here. ", "saddle_between": "the reactants' complex and the products' complex, by descents in DFT", "imaginary_mode_cm-1": "409i", "enthalpy_over_the_free_reactants_at_298_K_kJ_mol": {"ωB97M-V": 132.2, "PW6B95-D3(BJ)": 112.1, "PBE0-D3(BJ)": 102.2, "r²SCAN-D4": 114.0, "range": "30.0 kJ/mol, 26% of their mean size", "signs": "agree"}, "of_which_zero_point_kJ_mol": -8.8, "entropy_at_298_K_J_mol_K": -159.6, "parting": ["Mo–I 2.88 Å, order 0.76", "H–Si 1.91 Å, order 0.19"], "forming": ["Mo–Si 2.68 Å, order 0.71", "H–I 1.92 Å, order 0.39"], "other_bonds_between_the_two": ["Mo–H 1.83 Å, order 0.33"], "charge_on_the_first_reactants_atoms_e": 0.01, "spin_on_them": 1.99, "structure_Å": "Mo 0.00 0.00 0.00; I 1.51 1.40 -1.56; I 0.98 -1.98 1.34; I -0.37 -1.83 -2.19; I -0.09 1.70 1.97; Cl -3.86 -0.55 -1.45; Si -2.66 0.38 -0.09; H -1.36 -0.66 -1.04; Cl -2.89 2.37 -0.43; Cl -3.32 -0.22 1.73"}], "lowest_complexes_found": [{"what": "the reactants' complex", "enthalpy_over_the_free_reactants_at_298_K_kJ_mol": {"ωB97M-V": -10.9, "PW6B95-D3(BJ)": -16.9, "PBE0-D3(BJ)": -14.5, "r²SCAN-D4": -6.2, "range": "10.7 kJ/mol, 88% of their mean size", "signs": "agree"}, "entropy_at_298_K_J_mol_K": -136.7, "parting": ["Mo–I 2.53 Å, order 1.27", "H–Si 1.46 Å, order 0.93"], "forming": ["Mo–Si 4.51 Å, order 0.00", "H–I 3.37 Å, order 0.00"], "charge_on_the_first_reactants_atoms_e": 0.05, "spin_on_them": 1.99}]}], "rates": {"°C": [100, 200, 300, 400], "log10_rate_constant_cm3_per_molecule_and_s": {"ωB97M-V": [-33.3, -29.4, -26.7, -24.8], "PW6B95-D3(BJ)": [-30.5, -27.1, -24.9, -23.3], "PBE0-D3(BJ)": [-29.1, -26.0, -24.0, -22.5], "r²SCAN-D4": [-30.8, -27.3, -25.1, -23.4], "range": [4.2, 3.4, 2.7, 2.3]}, "ωB97M-V_log10_chance_per_collision": [-23.7, -19.7, -17.1, -15.3], "ωB97M-V_limited_at_300_°C_by": "a saddle", "ωB97M-V_tunnelling_factor_at_the_highest_saddle": [1.1, 1.1, 1.0, 1.0]}, "run_times": ["search over shapes, conformers and spins, with the learned potential OrbMol-v2, 4 runs (2 to 8 atoms): 7 to 25 s each on 4 vCPUs (AMD EPYC, Intel Xeon).", "ωB97X-D3(BJ) relaxations and vibrations, and single points in four functionals, in PySCF, 2 runs (5 to 8 atoms): 7,653 to 12,093 s each on 16 vCPUs (AMD EPYC).", "ωB97X-D3(BJ) relaxations and vibrations, and single points in four functionals, in PySCF (5 atoms): 83 s on 8 vCPUs (Intel Xeon).", "ωB97X-D3(BJ) relaxations and vibrations, and single points in four functionals, in PySCF (2 atoms): 11 s on 4 vCPUs (AMD EPYC).", "search for a reaction's path, with the learned potential OrbMol-v2, 2 runs (10 atoms): 305 to 306 s each on 16 vCPUs (AMD EPYC).", "ωB97X-D3(BJ) saddle search and vibrations, and single points in four functionals, in PySCF (10 atoms): 13,624 s on 16 vCPUs (AMD EPYC).", "ωB97X-V saddle search and vibrations, and single points in four functionals, in PySCF (10 atoms): 18,555 s on 32 vCPUs (AMD EPYC).", "ωB97X-D3(BJ) relaxation of a complex, its vibrations, and single points in four functionals, in PySCF (10 atoms): 5,816 s on 16 vCPUs (AMD EPYC)."]}